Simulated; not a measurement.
{"material": "Fm-3m ZrN(100) on P-3m1 Cs₂PtC₂(11-20)", "family": "metals on semiconductors and insulators", "design": {"substrate": "Cs2PtC2", "film": "ZrN", "fit": 1}, "method": "One abrupt interface between two stoichiometric slabs in vacuum, at 0 K, with the film strained to the substrate. Indices are on the axes of each space group's standard setting. Each crystal was relaxed beforehand in r²SCAN+rVV10 in VASP. The learned potential PET-MAD ranked its faces and endings, and with D3 chose the arrangement, and but for magnetic metals and some other magnets set the film's thinning and inner displacements and each slab's far face, which DFT holds as they are. r²SCAN+rVV10 in our DFT code (PAW, 480 eV, dipole correction) relaxed up to 6 Å on each side of the interface, and the same atoms of each slab alone, for up to three pairs of endings. The values are those of the pair with the highest work of separation less the cost of its two cuts, which is the potential's less what the bare slabs gain in DFT. Band edges are those of the unstrained bulk crystals in HSE06, plus any spin–orbit shift from r²SCAN in VASP, lined up by the atoms' potentials in each slab's middle, and followed to the interface along any field there.", "check_against_measurements": {"summary": "The barriers were compared with published measurements on 249 pairs, whatever face was measured and with a pair's two barriers related by its measured gap, and were 0.45 eV off for electrons and 0.53 for holes (root mean square), with the largest misses on wide gaps. Their differences between two substrates under one metal beat predicting none, though for electrons only narrowly without the gaps of over 5 eV, but those between two metals on one substrate didn't: they were 0.44 eV off against 0.38, though 70% of those measured at 0.2 eV or more had the right sign. The works were compared with those of 62 pairs, mostly from liquid drops on ceramics or glass and then raised by 28% (the median by which the solid metals' calculated surface energies exceed their liquids' measured surface tensions), and were 0.76 J/m² too high on average, most of all on nitrides, SiC and diamond, and their differences were worse than predicting none (1.04 against 0.54 J/m²). The dipole is unchecked. Where two metals' barriers were calculated to differ by 0.65 eV or more, the measured difference was typically a third of that, so a ranking of metals is the calculation's, and may not hold in real contacts. The 25 electron barriers that were calculated at 0.6 eV or less, with 1.5 eV or more for holes, were 0.5 eV too low on average. About a fifth of the library was added after this comparison: most of its magnets, ordered alloys and semimetals, every crystal of over 24 atoms, and those with Pr, Nd or a noble gas. Eleven electron barriers with those metals, seven of them Cr's, were then 0.77 eV off, or 0.43 without Cr on BN, which was 2.2 eV too low. Three more were stopped unfinished.", "properties": {"electron barrier": {"bar": "missed, with an error in a change of substrate of 0.63 eV, against a bar of 0.40 and 1.31 for predicting no change", "least_change_taken_as_resolved": "0.65 eV"}, "hole barrier": {"bar": "missed, with an error in a change of substrate of 0.80 eV, against a bar of 0.40 and 1.71 for predicting no change", "least_change_taken_as_resolved": "0.8 eV"}}, "failed": {"a barrier's change between two metals on one substrate": "an error of 0.44 eV, against a bar of 0.40 and 0.38 for predicting no change", "work of separation": "an error in a change of 1.04 J/m², against a bar of 0.45 and 0.54 for predicting no change"}}, "known_limit": "Against measurements of liquid metals on crystals with a gap, this method's works of separation did worse than predicting no change. They are those of ideal, clean faces, and can be many times the measured ones, above all on diamond, SiC and nitrides.", "warnings": ["Nothing tests how far the two crystals would react in time, or whether this interface could be grown. Other faces, endings or oxygen contents can give very different values."], "caution": "Some of these results are doubtful; see the notes after them.", "substrate": {"formula": "Cs2PtC2", "space_group": "P-3m1", "lattice_lengths_A": [5.638, 5.638, 5.199], "face": "(11-20)", "cells_in_the_ending": 1, "outer_planes_before_relaxing": "Cs₂PtC₂, Cs₂PtC₂ at 2.8 Å", "on_the_relaxed_bare_face": "each element's outermost atom lies at a depth of 0.0 Å for Cs, 0.3 Å for C and 0.3 Å for Pt", "hse06_gap_eV": 1.51, "r2scan_rvv10_gap_without_spin_orbit_coupling_eV": 1.31, "spin_orbit_coupling_included": true, "bare_ionisation_energy_eV": 2.7, "bare_electron_affinity_eV": 1.19}, "film": {"formula": "ZrN", "space_group": "Fm-3m", "lattice_lengths_A": [4.58, 4.58, 4.58], "face": "(100)", "cells_in_the_ending": 1, "outer_planes_before_relaxing": "ZrN, ZrN at 2.3 Å", "on_the_relaxed_bare_face": "each element's outermost atom lies at a depth of 0.0 Å for N and 0.2 Å for Zr", "note": "The lattice lengths are the unstrained crystal's, and the bare levels the strained film's.", "bare_work_function_eV": 2.14}, "fit": "10 cells of ZrN(100) on 2 of Cs₂PtC₂(11-20), with [021] along [1-100], in 101.5 Å² and 200 atoms; the film is strained by +1.5% and −4.7% in the plane and +0.7% along its normal", "values": {"electron_barrier_eV": 0.05, "hole_barrier_eV": 1.47, "work_of_separation_J_per_m2": 0.7, "shortest_distance_across_A": 2.7, "interface_dipole_eV": 0.9}, "standard_errors": {"electron_barrier_eV": 0.2, "hole_barrier_eV": 0.2, "interface_dipole_eV": 0.2}, "definitions": {"electron_barrier_eV": "The substrate's conduction edge less the Fermi level.", "hole_barrier_eV": "The Fermi level less the substrate's valence edge.", "work_of_separation_J_per_m2": "The energy to part the interface into two relaxed slabs, with the film still strained.", "shortest_distance_across_A": "The shortest distance between an atom of the substrate and one of the film.", "interface_dipole_eV": "How far joining raises the film's levels against the substrate's, from where a common vacuum level puts them.", "standard_errors": "Rough allowances for tied endings, a field in a slab, charge in r²SCAN's bands or a semimetal's gap on the k-mesh. They aren't statistical, and leave out the method's own error."}, "search": ["the learned potential PET-MAD, with D3's dispersion, relaxed 32 placings, and has a work of separation of 0.75 J/m² for this one", "Cs₂PtC₂ ends, before relaxing and in one cell of its face, in Cs₂PtC₂, Cs₂PtC₂ at 2.8 Å", "ZrN ends, before relaxing and in one cell of its face, in ZrN, ZrN at 2.3 Å"], "other_endings": [], "bonding": "shortest distance across 2.70 Å (Zr–C, the film's atom first); contacts within 1.17 times their covalent radii and 0.7 Å of both atoms' shortest: Zr–C 2.0 per nm² at 2.70–2.71 Å, Zr–Pt 3.9 per nm² at 3.08–3.14 Å, N–Cs 4.9 per nm² at 3.18–3.66 Å, Zr–Cs 5.9 per nm² at 3.37–3.97 Å", "structure": {"cell_A": [[0.0, 9.766, 0.0], [-10.397, 0.0, 0.0], [0.0, 0.0, 48.0]], "symbols": "Cs Cs Pt C C Cs Cs Pt C C Cs Cs Pt C C Cs Cs Pt C C Cs Cs Pt C C Cs Cs Pt C C Cs Cs Pt C C Cs Cs Pt C C Cs Cs Pt C C Cs Cs Pt C C Cs Cs Pt C C Cs Cs Pt C C Cs Cs Pt C C Cs Cs Pt C C Cs Cs Pt C C Cs Cs Pt C C Zr N Zr N Zr N Zr N Zr N Zr N Zr N Zr N Zr N Zr N Zr N Zr N Zr N Zr N Zr N Zr N Zr N Zr N Zr N Zr N Zr N Zr N Zr N Zr N Zr N Zr N Zr N Zr N Zr N Zr N Zr N Zr N Zr N Zr N Zr N Zr N Zr N Zr N Zr N Zr N Zr N Zr N Zr N Zr N Zr N Zr N Zr N Zr N Zr N Zr N Zr N Zr N Zr N Zr N Zr N Zr N Zr N Zr N Zr N Zr N", "substrate_atoms": 80, "positions_from_the_learned_potential_A": [[-1.72, 7.88, 6.79], [-3.48, 1.91, 6.77], [-5.21, 4.89, 7.23], [-1.98, 4.87, 7.23], [-3.25, 4.91, 7.23], [-1.47, 3.2, 9.86], [-3.75, 6.58, 9.86], [-5.2, 0.01, 9.49], [-1.96, 9.76, 9.52], [-3.23, 0.02, 9.52], [-1.44, 8.14, 12.56], [-3.76, 1.63, 12.56], [-5.2, 4.88, 12.56], [-1.96, 4.88, 12.56], [-3.23, 4.88, 12.56], [-1.44, 3.26, 15.38], [-3.76, 6.51, 15.38], [-5.2, 0.0, 15.38], [-1.96, 0.0, 15.38], [-3.23, 0.0, 15.38], [-1.44, 8.14, 18.2], [-3.76, 1.63, 18.2], [-5.2, 4.88, 18.2], [-1.96, 4.88, 18.2], [-3.23, 4.88, 18.2], [-1.44, 3.26, 21.01], [-3.76, 6.51, 21.01], [-5.2, 0.0, 21.01], [-1.96, 0.0, 21.01], [-3.23, 0.0, 21.01], [-1.38, 8.16, 23.83], [-3.83, 1.61, 23.79], [-5.19, 4.9, 23.79], [-1.96, 4.86, 23.82], [-3.22, 4.86, 23.8], [-1.51, 3.05, 26.44], [-3.61, 6.48, 26.46], [-4.81, 9.75, 26.87], [-1.57, 9.61, 26.87], [-2.84, 9.66, 26.86], [-6.92, 7.88, 6.79], [-8.68, 1.91, 6.77], [-0.01, 4.89, 7.23], [-7.18, 4.87, 7.23], [-8.44, 4.91, 7.23], [-6.67, 3.2, 9.86], [-8.95, 6.58, 9.86], [-10.4, 0.01, 9.49], [-7.16, 9.76, 9.52], [-8.43, 0.02, 9.52], [-6.64, 8.14, 12.56], [-8.96, 1.63, 12.56], [0.0, 4.88, 12.56], [-7.16, 4.88, 12.56], [-8.43, 4.88, 12.56], [-6.64, 3.26, 15.38], [-8.96, 6.51, 15.38], [0.0, 0.0, 15.38], [-7.16, 0.0, 15.38], [-8.43, 0.0, 15.38], [-6.64, 8.14, 18.2], [-8.96, 1.63, 18.2], [0.0, 4.88, 18.2], [-7.16, 4.88, 18.2], [-8.43, 4.88, 18.2], [-6.64, 3.26, 21.01], [-8.96, 6.51, 21.01], [0.0, 0.0, 21.01], [-7.16, 0.0, 21.01], [-8.43, 0.0, 21.01], [-6.54, 8.21, 23.85], [-9.02, 1.57, 23.77], [-10.39, 4.84, 23.85], [-7.16, 4.9, 23.76], [-8.42, 4.84, 23.78], [-6.8, 3.13, 26.42], [-8.77, 6.57, 26.41], [-10.02, 9.74, 26.94], [-6.78, 9.76, 26.86], [-8.05, 0.04, 26.86], [-4.32, 1.41, 41.02], [-5.36, 3.37, 41.23], [-2.24, 2.39, 38.82], [-4.32, 1.41, 38.85], [-4.32, 1.41, 36.53], [-3.28, 9.22, 36.53], [-2.24, 2.39, 34.23], [-4.32, 1.41, 34.23], [-4.33, 1.38, 31.94], [-2.24, 2.38, 31.93], [-2.24, 2.4, 29.8], [-4.32, 1.43, 29.65], [-7.44, 2.39, 41.02], [-8.48, 4.34, 41.23], [-5.36, 3.36, 38.82], [-7.44, 2.39, 38.85], [-7.44, 2.39, 36.53], [-6.4, 0.44, 36.53], [-5.36, 3.37, 34.23], [-7.44, 2.39, 34.23], [-7.44, 2.36, 31.92], [-5.36, 3.35, 31.92], [-5.35, 3.37, 29.78], [-7.42, 2.37, 29.52], [-0.16, 3.37, 41.02], [-1.2, 5.32, 41.23], [-8.48, 4.34, 38.82], [-0.16, 3.36, 38.85], [-0.16, 3.37, 36.53], [-9.52, 1.41, 36.53], [-8.48, 4.34, 34.23], [-0.16, 3.37, 34.23], [-0.15, 3.36, 31.93], [-8.48, 4.33, 31.92], [-8.49, 4.33, 29.77], [-0.17, 3.36, 29.49], [-5.36, 8.25, 41.02], [-6.4, 0.44, 41.23], [-3.28, 9.22, 38.82], [-5.36, 8.25, 38.85], [-5.36, 8.25, 36.53], [-4.32, 6.29, 36.53], [-3.28, 9.22, 34.23], [-5.36, 8.25, 34.23], [-5.35, 8.27, 31.94], [-3.29, 9.23, 31.84], [-3.27, 9.26, 29.38], [-5.36, 8.23, 29.64], [-8.48, 9.23, 41.02], [-9.52, 1.41, 41.23], [-6.4, 0.43, 38.82], [-8.48, 9.22, 38.85], [-8.48, 9.22, 36.53], [-7.44, 7.27, 36.53], [-6.4, 0.44, 34.23], [-8.48, 9.22, 34.23], [-8.48, 9.24, 31.94], [-6.4, 0.43, 31.84], [-6.41, 0.4, 29.37], [-8.43, 9.2, 29.72], [-1.2, 0.44, 41.02], [-2.24, 2.39, 41.23], [-9.52, 1.41, 38.82], [-1.2, 0.44, 38.85], [-1.2, 0.44, 36.53], [-0.16, 8.25, 36.53], [-9.52, 1.41, 34.23], [-1.2, 0.44, 34.23], [-1.2, 0.42, 31.95], [-9.52, 1.4, 31.85], [-9.52, 1.38, 29.59], [-1.25, 0.45, 29.72], [-6.4, 5.32, 41.02], [-7.44, 7.27, 41.23], [-4.32, 6.29, 38.82], [-6.4, 5.32, 38.85], [-6.4, 5.32, 36.53], [-5.36, 3.37, 36.53], [-4.32, 6.29, 34.23], [-6.4, 5.32, 34.23], [-6.41, 5.31, 31.95], [-4.32, 6.31, 31.92], [-4.33, 6.29, 29.78], [-6.4, 5.31, 29.46], [-9.52, 6.3, 41.02], [-0.16, 8.25, 41.23], [-7.44, 7.27, 38.82], [-9.52, 6.29, 38.85], [-9.52, 6.29, 36.53], [-8.48, 4.34, 36.53], [-7.44, 7.27, 34.23], [-9.52, 6.29, 34.23], [-9.53, 6.3, 31.93], [-7.44, 7.28, 31.92], [-7.44, 7.26, 29.78], [-9.51, 6.31, 29.49], [-2.24, 7.27, 41.02], [-3.28, 9.23, 41.23], [-0.16, 8.25, 38.82], [-2.24, 7.27, 38.85], [-2.24, 7.27, 36.53], [-1.2, 5.32, 36.53], [-0.16, 8.25, 34.23], [-2.24, 7.27, 34.23], [-2.25, 7.3, 31.92], [-0.16, 8.26, 31.86], [-0.17, 8.28, 29.61], [-2.26, 7.29, 29.52], [-3.28, 4.34, 41.02], [-4.32, 6.3, 41.23], [-1.2, 5.32, 38.82], [-3.28, 4.34, 38.85], [-3.28, 4.34, 36.53], [-2.24, 2.39, 36.53], [-1.2, 5.32, 34.23], [-3.28, 4.34, 34.23], [-3.28, 4.35, 31.95], [-1.2, 5.33, 31.92], [-1.2, 5.33, 29.76], [-3.28, 4.34, 29.47]], "relaxed_positions_A": [[-1.72, 7.88, 6.79], [-3.48, 1.91, 6.77], [-5.21, 4.89, 7.23], [-1.98, 4.87, 7.23], [-3.25, 4.91, 7.23], [-1.47, 3.2, 9.86], [-3.75, 6.58, 9.86], [-5.2, 0.01, 9.49], [-1.96, 9.76, 9.52], [-3.23, 0.02, 9.52], [-1.44, 8.14, 12.56], [-3.76, 1.63, 12.56], [-5.2, 4.88, 12.56], [-1.96, 4.88, 12.56], [-3.23, 4.88, 12.56], [-1.44, 3.26, 15.38], [-3.76, 6.51, 15.38], [-5.2, 0.0, 15.38], [-1.96, 0.0, 15.38], [-3.23, 0.0, 15.38], [-1.44, 8.14, 18.2], [-3.76, 1.63, 18.2], [-5.2, 4.88, 18.2], [-1.96, 4.88, 18.2], [-3.23, 4.88, 18.2], [-1.44, 3.26, 21.01], [-3.76, 6.51, 21.01], [-5.2, 0.0, 21.01], [-1.96, 0.0, 21.01], [-3.23, 0.0, 21.01], [-1.37, 8.15, 23.84], [-3.76, 1.59, 23.86], [-5.18, 4.88, 23.77], [-1.95, 4.86, 23.8], [-3.21, 4.86, 23.78], [-1.35, 3.05, 26.48], [-3.54, 6.47, 26.52], [-4.87, 9.74, 26.87], [-1.63, 9.58, 26.83], [-2.9, 9.64, 26.85], [-6.92, 7.88, 6.79], [-8.68, 1.91, 6.77], [-0.01, 4.89, 7.23], [-7.18, 4.87, 7.23], [-8.44, 4.91, 7.23], [-6.67, 3.2, 9.86], [-8.95, 6.58, 9.86], [-10.4, 0.01, 9.49], [-7.16, 9.76, 9.52], [-8.43, 0.02, 9.52], [-6.64, 8.14, 12.56], [-8.96, 1.63, 12.56], [0.0, 4.88, 12.56], [-7.16, 4.88, 12.56], [-8.43, 4.88, 12.56], [-6.64, 3.26, 15.38], [-8.96, 6.51, 15.38], [0.0, 0.0, 15.38], [-7.16, 0.0, 15.38], [-8.43, 0.0, 15.38], [-6.64, 8.14, 18.2], [-8.96, 1.63, 18.2], [0.0, 4.88, 18.2], [-7.16, 4.88, 18.2], [-8.43, 4.88, 18.2], [-6.64, 3.26, 21.01], [-8.96, 6.51, 21.01], [0.0, 0.0, 21.01], [-7.16, 0.0, 21.01], [-8.43, 0.0, 21.01], [-6.52, 8.19, 23.89], [-8.95, 1.58, 23.81], [-10.38, 4.84, 23.79], [-7.14, 4.89, 23.76], [-8.41, 4.85, 23.76], [-6.68, 3.17, 26.48], [-8.82, 6.56, 26.45], [-10.07, 9.71, 26.86], [-6.84, 9.79, 26.85], [-8.11, 0.06, 26.81], [-4.33, 1.42, 41.01], [-5.37, 3.37, 41.22], [-2.25, 2.39, 38.81], [-4.33, 1.41, 38.84], [-4.33, 1.41, 36.52], [-3.29, 9.23, 36.52], [-2.25, 2.39, 34.22], [-4.33, 1.41, 34.22], [-4.34, 1.39, 31.94], [-2.25, 2.38, 31.93], [-2.25, 2.4, 29.78], [-4.32, 1.44, 29.64], [-7.45, 2.39, 41.01], [-8.49, 4.35, 41.22], [-5.37, 3.37, 38.81], [-7.45, 2.39, 38.84], [-7.45, 2.39, 36.52], [-6.41, 0.44, 36.52], [-5.37, 3.37, 34.22], [-7.45, 2.39, 34.22], [-7.44, 2.37, 31.92], [-5.37, 3.35, 31.92], [-5.35, 3.37, 29.77], [-7.43, 2.38, 29.55], [-0.17, 3.37, 41.01], [-1.21, 5.32, 41.22], [-8.49, 4.34, 38.81], [-0.17, 3.37, 38.84], [-0.17, 3.37, 36.52], [-9.53, 1.41, 36.52], [-8.49, 4.34, 34.22], [-0.17, 3.37, 34.22], [-0.16, 3.36, 31.92], [-8.49, 4.34, 31.9], [-8.5, 4.34, 29.73], [-0.19, 3.36, 29.53], [-5.37, 8.25, 41.01], [-6.41, 0.44, 41.22], [-3.29, 9.23, 38.81], [-5.37, 8.25, 38.84], [-5.37, 8.25, 36.52], [-4.33, 6.3, 36.52], [-3.29, 9.23, 34.22], [-5.37, 8.25, 34.22], [-5.37, 8.28, 31.94], [-3.29, 9.23, 31.83], [-3.29, 9.25, 29.5], [-5.37, 8.23, 29.64], [-8.49, 9.23, 41.01], [-9.53, 1.42, 41.22], [-6.41, 0.44, 38.81], [-8.49, 9.23, 38.84], [-8.49, 9.23, 36.52], [-7.45, 7.27, 36.52], [-6.41, 0.44, 34.22], [-8.49, 9.23, 34.22], [-8.49, 9.24, 31.94], [-6.41, 0.44, 31.83], [-6.42, 0.41, 29.5], [-8.46, 9.21, 29.71], [-1.21, 0.44, 41.01], [-2.25, 2.39, 41.22], [-9.53, 1.41, 38.81], [-1.21, 0.44, 38.84], [-1.21, 0.44, 36.52], [-0.17, 8.25, 36.52], [-9.53, 1.41, 34.22], [-1.21, 0.44, 34.22], [-1.21, 0.43, 31.94], [-9.53, 1.41, 31.84], [-9.52, 1.39, 29.59], [-1.24, 0.46, 29.71], [-6.41, 5.32, 41.01], [-7.45, 7.28, 41.22], [-4.33, 6.3, 38.81], [-6.41, 5.32, 38.84], [-6.41, 5.32, 36.52], [-5.37, 3.37, 36.52], [-4.33, 6.3, 34.22], [-6.41, 5.32, 34.22], [-6.42, 5.32, 31.93], [-4.33, 6.32, 31.94], [-4.34, 6.29, 29.78], [-6.41, 5.31, 29.49], [-9.53, 6.3, 41.01], [-0.17, 8.25, 41.22], [-7.45, 7.27, 38.81], [-9.53, 6.3, 38.84], [-9.53, 6.3, 36.52], [-8.49, 4.34, 36.52], [-7.45, 7.27, 34.22], [-9.53, 6.3, 34.22], [-9.54, 6.3, 31.92], [-7.45, 7.28, 31.91], [-7.45, 7.27, 29.76], [-9.52, 6.31, 29.54], [-2.25, 7.28, 41.01], [-3.29, 9.23, 41.22], [-0.17, 8.25, 38.81], [-2.25, 7.27, 38.84], [-2.25, 7.27, 36.52], [-1.21, 5.32, 36.52], [-0.17, 8.25, 34.22], [-2.25, 7.27, 34.22], [-2.26, 7.29, 31.92], [-0.17, 8.25, 31.85], [-0.19, 8.28, 29.61], [-2.27, 7.28, 29.56], [-3.29, 4.35, 41.01], [-4.33, 6.3, 41.22], [-1.21, 5.32, 38.81], [-3.29, 4.34, 38.84], [-3.29, 4.34, 36.52], [-2.25, 2.39, 36.52], [-1.21, 5.32, 34.22], [-3.29, 4.34, 34.22], [-3.28, 4.35, 31.93], [-1.21, 5.33, 31.9], [-1.21, 5.33, 29.73], [-3.28, 4.35, 29.49]], "largest_force_eV_per_A": 0.052}, "notes_on_the_results": {"warnings": ["The Fermi level has reached r²SCAN's own conduction band, whose carriers hold it back, so the barriers are less sure. The edges are read just behind the relaxed atoms."]}, "run_times": ["structure search with the learned potential PET-MAD and D3 (200 atoms): 413 s on 16 vCPUs (AMD EPYC).", "r²SCAN+rVV10 potentials and edges of a bulk crystal in our DFT code (5 atoms): 6 s on 16 vCPUs (AMD EPYC).", "HSE06 band edges of a bulk crystal in our DFT code (5 atoms): 8 s on 16 vCPUs (AMD EPYC).", "r²SCAN+rVV10 relaxation of a slab in our DFT code, 3 runs (80 to 200 atoms): 147 to 1,239 s each on 16 vCPUs (Intel Xeon).", "r²SCAN+rVV10 single point of a slab in our DFT code (200 atoms): 648 s on 60 vCPUs (Intel Xeon).", "r²SCAN+rVV10 single point of a slab in our DFT code, 2 runs (80 to 120 atoms): 240 to 252 s each on 16 vCPUs (Intel Xeon)."]}